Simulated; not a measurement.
{"series": "Ordered monolayers: R = 1H,1H,2H,2H-perfluorohexyl; bare Pt(111); 3.00 molecules per nm²", "what_changes": "the head", "about": "These values are gathered from the members' own records, and the series may have further members that aren't given here. A pair of members is compared in the methods that have both. The methods disagree on it if two put it in opposite orders, each by more than any stated margin, and it's otherwise too close to tell if one is within that margin. Signs are counted likewise. A percentage is null where the mean size is within the margin. Agreement between methods doesn't show that they're right.", "quantities": [{"quantity": "the energy of the equation, per molecule, in eV", "methods_and_checks": ["Plane-wave PAW DFT in VASP 6.6.1, at 0 K with no vibrations. rev-vdW-DF2 relaxed the structures, and r²SCAN+rVV10, optB88-vdW and BEEF-vdW are single points on those. These calculations missed our marks against measured monolayers, as their changes of work function are off by 69 to 87%, mostly too negative, and their energies are unchecked. A second, harder search of 55 random layers found a packing over 0.1 eV lower for 3 of them, by up to 0.3 eV (16%). It moved their changes of work function, which depend strongly on the packing, by about 0.14 eV (12%) on average, and by up to 1.6 eV."], "members": [{"member": "R–COOH → RCOO* + ½ H₂", "rev-vdW-DF2": -0.67, "r²SCAN+rVV10": -0.95, "optB88-vdW": -0.98, "BEEF-vdW": -0.41}, {"member": "R–PO(OH)₂ → RPO₃H* + ½ H₂", "rev-vdW-DF2": -1.21, "r²SCAN+rVV10": -1.55, "optB88-vdW": -1.57, "BEEF-vdW": -0.8}, {"member": "R–SH → RS* + ½ H₂", "rev-vdW-DF2": -2.02, "r²SCAN+rVV10": -2.35, "optB88-vdW": -2.22, "BEEF-vdW": -1.54}], "agreement": {"margin": 0.1, "all methods": {"on_each_member's_sign": {"agree": 3, "disagree": 0}, "on_each_pair's_order": {"agree": 3, "disagree": 0}}, "r²SCAN+rVV10 against rev-vdW-DF2": {"on_each_member's_sign": {"agree": 3, "disagree": 0}, "on_each_pair's_order": {"agree": 3, "disagree": 0}, "mean_difference": -0.317, "mean_absolute_difference_as_percent_of_the_mean_size": 24.4, "mean_absolute_difference_in_changes_between_members_as_percent_of_their_mean_size": 4.4}, "optB88-vdW against rev-vdW-DF2": {"on_each_member's_sign": {"agree": 3, "disagree": 0}, "on_each_pair's_order": {"agree": 3, "disagree": 0}, "mean_difference": -0.29, "mean_absolute_difference_as_percent_of_the_mean_size": 22.3, "mean_absolute_difference_in_changes_between_members_as_percent_of_their_mean_size": 11.9}, "BEEF-vdW against rev-vdW-DF2": {"on_each_member's_sign": {"agree": 3, "disagree": 0}, "on_each_pair's_order": {"agree": 3, "disagree": 0}, "mean_difference": 0.383, "mean_absolute_difference_as_percent_of_the_mean_size": 29.5, "mean_absolute_difference_in_changes_between_members_as_percent_of_their_mean_size": 16.3}}}, {"quantity": "the change of work function, in eV", "methods_and_checks": ["Plane-wave PAW DFT in VASP 6.6.1, at 0 K with no vibrations. rev-vdW-DF2 relaxed the structures, and r²SCAN+rVV10, optB88-vdW and BEEF-vdW are single points on those. These calculations missed our marks against measured monolayers, as their changes of work function are off by 69 to 87%, mostly too negative, and their energies are unchecked. A second, harder search of 55 random layers found a packing over 0.1 eV lower for 3 of them, by up to 0.3 eV (16%). It moved their changes of work function, which depend strongly on the packing, by about 0.14 eV (12%) on average, and by up to 1.6 eV."], "members": [{"member": "R–COOH → RCOO* + ½ H₂", "rev-vdW-DF2": -0.08, "r²SCAN+rVV10": -0.07, "optB88-vdW": -0.04, "BEEF-vdW": 0.08}, {"member": "R–PO(OH)₂ → RPO₃H* + ½ H₂", "rev-vdW-DF2": -0.15, "r²SCAN+rVV10": -0.11, "optB88-vdW": -0.11, "BEEF-vdW": 0.03}, {"member": "R–SH → RS* + ½ H₂", "rev-vdW-DF2": -0.92, "r²SCAN+rVV10": -0.89, "optB88-vdW": -0.89, "BEEF-vdW": -0.77}], "agreement": {"margin": 0.3, "all methods": {"on_each_member's_sign": {"agree": 1, "disagree": 0, "too_close_to_tell": 2}, "on_each_pair's_order": {"agree": 2, "disagree": 0, "too_close_to_tell": 1}}, "r²SCAN+rVV10 against rev-vdW-DF2": {"on_each_member's_sign": {"agree": 1, "disagree": 0, "too_close_to_tell": 2}, "on_each_pair's_order": {"agree": 2, "disagree": 0, "too_close_to_tell": 1}, "mean_difference": 0.0267, "mean_absolute_difference_as_percent_of_the_mean_size": 7.0, "mean_absolute_difference_in_changes_between_members_as_percent_of_their_mean_size": 3.6}, "optB88-vdW against rev-vdW-DF2": {"on_each_member's_sign": {"agree": 1, "disagree": 0, "too_close_to_tell": 2}, "on_each_pair's_order": {"agree": 2, "disagree": 0, "too_close_to_tell": 1}, "mean_difference": 0.0367, "mean_absolute_difference_as_percent_of_the_mean_size": 9.6, "mean_absolute_difference_in_changes_between_members_as_percent_of_their_mean_size": 1.2}, "BEEF-vdW against rev-vdW-DF2": {"on_each_member's_sign": {"agree": 1, "disagree": 0, "too_close_to_tell": 2}, "on_each_pair's_order": {"agree": 2, "disagree": 0, "too_close_to_tell": 1}, "mean_difference": 0.163, "mean_absolute_difference_as_percent_of_the_mean_size": 42.6, "mean_absolute_difference_in_changes_between_members_as_percent_of_their_mean_size": 3.6}}}]}